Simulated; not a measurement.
{"material": "R-3m LiRhO₂(10-14) on Fm-3m GeTe(100)", "family": "junctions of semiconductors and insulators", "design": {"substrate": "GeTe Fm-3m", "film": "LiRhO2", "fit": 1}, "method": "One abrupt interface between two stoichiometric slabs in vacuum, at 0 K, with the film strained to the substrate. Indices are on the axes of each space group's standard setting. Each crystal was relaxed beforehand in r²SCAN+rVV10 in VASP. The learned potential PET-MAD ranked its faces and endings, and with D3 chose the arrangement, and but for magnetic metals and some other magnets set the film's thinning and inner displacements and each slab's far face, which DFT holds as they are. r²SCAN+rVV10 in our DFT code (PAW, 480 eV, dipole correction) relaxed up to 6 Å on each side of the interface, and the same atoms of each slab alone, for up to three pairs of endings. The values are those of the pair with the highest work of separation less the cost of its two cuts, which is the potential's less what the bare slabs gain in DFT. Band edges are those of the unstrained bulk crystals in HSE06, plus any spin–orbit shift from r²SCAN in VASP, lined up by the atoms' potentials in each slab's middle, and followed to the interface along any field there.", "check_against_measurements": {"summary": "The valence offsets were compared with published measurements on 103 pairs, whatever face was measured, and the conduction offsets on 40, many of them derived from measured gaps. They were 0.91 and 0.93 eV off (root mean square). Half of the valence offsets were within 0.38 eV, but 19 missed by over 1 eV, and the worst by 3.9 eV. Sorted afterwards, those with a face that is said to be made neutral by a partly filled plane, or with a warning of a field, did no better than predicting no change, and those with a gap of over 6 eV were about 1.2 eV off. The work and the dipole are unchecked. About a fifth of the library was added after this comparison: most of its magnets, ordered alloys and semimetals, every crystal of over 24 atoms, and those with Pr, Nd or a noble gas.", "properties": {"valence offset": {"bar": "missed, with a mean error in a change of 0.92 eV, against a bar of 0.35 and 1.76 for predicting no change", "least_change_taken_as_resolved": "0.95 eV"}, "conduction offset": {"bar": "missed, with a mean error in a change of 0.70 eV, against a bar of 0.35 and 1.42 for predicting no change", "least_change_taken_as_resolved": "0.95 eV"}}}, "known_limit": "Our DFT code often warns that a k-mesh, which is shifted off Γ, lacks the crystal's symmetry. For 107 bulk crystals with that warning, the HSE06 gaps were within 0.1 eV of VASP's. Its effect on the slabs is untested.", "warnings": ["Spin–orbit coupling may close or invert GeTe's gap, which these edges don't allow for, so they may be out by a few tenths of an eV.", "Nothing tests how far the two crystals would react in time, or whether this interface could be grown. Other faces, endings or oxygen contents can give very different values."], "caution": "Some of these results are doubtful; see the notes after them.", "substrate": {"formula": "GeTe", "space_group": "Fm-3m", "lattice_lengths_A": [5.945, 5.945, 5.945], "face": "(100)", "cells_in_the_ending": 1, "outer_planes_before_relaxing": "GeTe, GeTe at 3.0 Å", "on_the_relaxed_bare_face": "each element's outermost atom lies at a depth of 0.0 Å for Te and 0.2 Å for Ge", "hse06_gap_eV": 0.28, "r2scan_rvv10_gap_without_spin_orbit_coupling_eV": 0.12, "spin_orbit_coupling_included": true, "bare_ionisation_energy_eV": 4.33, "bare_electron_affinity_eV": 4.05}, "film": {"formula": "LiRhO2", "space_group": "R-3m", "lattice_lengths_A": [3.034, 3.034, 13.973], "face": "(10-14)", "cells_in_the_ending": 1, "outer_planes_before_relaxing": "LiRhO₂, LiRhO₂ at 2.1 Å", "on_the_relaxed_bare_face": "each element's outermost atom lies at a depth of 0.0 Å for Rh, 0.0 Å for O and 0.1 Å for Li", "note": "The lattice lengths are the unstrained crystal's, and the bare levels the strained film's.", "hse06_gap_eV": 3.38, "r2scan_rvv10_gap_without_spin_orbit_coupling_eV": 1.85, "spin_orbit_coupling_included": true, "bare_ionisation_energy_eV": 5.53, "bare_electron_affinity_eV": 2.15}, "fit": "2 cells of LiRhO₂(10-14) on 2 of GeTe(100), with [1-210] along [001], in 35.3 Å² and 104 atoms; the film is strained by +2.0% and −2.0% in the plane and +0.2% along its normal", "values": {"valence_offset_eV": -1.42, "conduction_offset_eV": 1.68, "work_of_separation_J_per_m2": 1.38, "shortest_distance_across_A": 1.93, "interface_dipole_eV": -0.21, "alignment": "straddling (type I), with the lower conduction edge in GeTe and the higher valence edge in GeTe"}, "standard_errors": {}, "definitions": {"valence_offset_eV": "The film's valence edge less the substrate's.", "conduction_offset_eV": "The film's conduction edge less the substrate's.", "work_of_separation_J_per_m2": "The energy to part the interface into two relaxed slabs, with the film still strained.", "shortest_distance_across_A": "The shortest distance between an atom of the substrate and one of the film.", "interface_dipole_eV": "How far joining raises the film's levels against the substrate's, from where a common vacuum level puts them."}, "search": ["the learned potential PET-MAD, with D3's dispersion, relaxed 32 placings, and has a work of separation of 1.43 J/m² for this one", "GeTe ends, before relaxing and in one cell of its face, in GeTe, GeTe at 3.0 Å", "LiRhO₂ ends, before relaxing and in one cell of its face, in LiRhO₂, LiRhO₂ at 2.1 Å"], "other_endings": [], "bonding": "shortest distance across 1.93 Å (O–Ge, the film's atom first); contacts within 1.17 times their covalent radii and 0.7 Å of both atoms' shortest: O–Ge 2.8 per nm² at 1.93 Å, Rh–Ge 2.8 per nm² at 2.39 Å, Li–Ge 2.8 per nm² at 2.59 Å, Rh–Te 2.8 per nm² at 2.63 Å, Li–Te 2.8 per nm² at 3.08 Å", "structure": {"cell_A": [[4.204, 4.204, 0.0], [-4.204, 4.204, 0.0], [0.0, 0.0, 53.76]], "symbols": "Ge Te Ge Te Ge Te Ge Te Ge Te Ge Te Ge Te Ge Te Ge Te Ge Te Ge Te Ge Te Ge Te Ge Te Ge Te Ge Te O Li Rh O O Li Rh O O Li Rh O O Li Rh O O Li Rh O O Li Rh O O Li Rh O O Li Rh O O Li Rh O O Li Rh O O Li Rh O O Li Rh O O Li Rh O O Li Rh O O Li Rh O O Li Rh O O Li Rh O O Li Rh O", "substrate_atoms": 32, "positions_from_the_learned_potential_A": [[2.1, 2.27, 6.88], [0.0, 8.29, 6.71], [-0.0, 0.09, 9.54], [-2.1, 6.2, 9.66], [2.1, 2.1, 12.68], [0.0, 0.0, 12.68], [0.0, 0.0, 15.65], [2.1, 2.1, 15.65], [2.1, 2.1, 18.63], [0.0, 0.0, 18.63], [0.0, 0.0, 21.6], [2.1, 2.1, 21.6], [-1.83, 6.28, 24.49], [4.19, 4.19, 24.53], [-0.13, 0.17, 27.72], [1.98, 2.17, 27.51], [-2.1, 2.27, 6.88], [0.0, 4.08, 6.71], [-0.0, 4.3, 9.54], [2.1, 6.2, 9.66], [2.1, 6.31, 12.68], [0.0, 4.2, 12.68], [-0.0, 4.2, 15.65], [2.1, 6.31, 15.65], [2.1, 6.31, 18.63], [-0.0, 4.2, 18.63], [-0.0, 4.2, 21.6], [2.1, 6.31, 21.6], [-1.93, 2.21, 24.66], [0.01, 4.22, 24.51], [-0.89, 4.12, 28.33], [1.9, 6.19, 27.4], [1.81, 4.76, 47.01], [-0.26, 4.75, 47.01], [1.74, 2.73, 47.05], [-0.39, 6.96, 47.0], [1.87, 2.6, 45.08], [1.79, 4.78, 45.01], [-0.29, 6.87, 44.95], [-0.34, 4.82, 44.89], [-0.15, 6.73, 42.86], [1.92, 2.55, 42.79], [-0.19, 4.67, 42.85], [1.87, 4.71, 42.81], [-0.06, 4.54, 40.81], [-0.11, 6.69, 40.76], [2.0, 4.58, 40.76], [1.95, 2.53, 40.71], [2.13, 4.45, 38.7], [-0.02, 4.5, 38.65], [2.08, 2.39, 38.65], [-0.06, 6.64, 38.6], [2.22, 2.26, 36.6], [2.17, 4.41, 36.55], [0.07, 6.51, 36.55], [0.02, 4.45, 36.5], [0.19, 6.38, 34.5], [2.24, 2.24, 34.45], [0.15, 4.33, 34.45], [2.2, 4.38, 34.45], [0.26, 4.21, 32.4], [0.15, 6.46, 32.32], [2.33, 4.24, 32.39], [-1.94, 6.39, 32.31], [2.38, 4.15, 30.37], [-1.95, 2.21, 30.41], [-4.01, 4.22, 30.07], [0.14, 6.4, 30.26], [-0.29, 2.66, 47.01], [-2.36, 2.65, 47.01], [-0.37, 0.63, 47.05], [-2.49, 4.85, 47.0], [-0.23, 0.5, 45.08], [-0.32, 2.68, 45.01], [-2.39, 4.77, 44.95], [-2.44, 2.72, 44.89], [-2.25, 4.63, 42.86], [-0.18, 0.45, 42.79], [-2.29, 2.57, 42.85], [-0.23, 2.61, 42.81], [-2.16, 2.44, 40.81], [-2.21, 4.59, 40.76], [-0.11, 2.48, 40.76], [-0.15, 0.43, 40.71], [0.03, 2.35, 38.7], [-2.12, 2.4, 38.65], [-0.02, 0.29, 38.65], [-2.17, 4.54, 38.6], [0.11, 0.16, 36.6], [0.07, 2.31, 36.55], [-2.03, 4.41, 36.55], [-2.08, 2.35, 36.5], [-1.9, 4.28, 34.5], [-4.05, 4.33, 34.43], [-1.95, 2.23, 34.45], [0.1, 2.28, 34.43], [-1.84, 2.1, 32.41], [-1.97, 4.32, 32.42], [0.21, 2.15, 32.35], [-4.03, 4.31, 32.44], [0.26, 2.05, 30.32], [0.44, 4.51, 30.5], [-1.9, 6.33, 30.16], [-1.91, 4.25, 29.99]], "relaxed_positions_A": [[2.1, 2.27, 6.88], [0.0, 8.29, 6.71], [-0.0, 0.09, 9.54], [-2.1, 6.2, 9.66], [2.1, 2.1, 12.68], [0.0, 0.0, 12.68], [0.0, 0.0, 15.65], [2.1, 2.1, 15.65], [2.1, 2.1, 18.63], [0.0, 0.0, 18.63], [0.0, 0.0, 21.6], [2.1, 2.1, 21.6], [-1.83, 6.27, 24.48], [4.23, 4.14, 24.63], [-0.11, 0.49, 27.72], [2.03, 2.15, 27.51], [-2.1, 2.27, 6.88], [0.0, 4.08, 6.71], [-0.0, 4.3, 9.54], [2.1, 6.2, 9.66], [2.1, 6.31, 12.68], [0.0, 4.2, 12.68], [0.0, 4.2, 15.65], [2.1, 6.31, 15.65], [2.1, 6.31, 18.63], [0.0, 4.2, 18.63], [0.0, 4.2, 21.6], [2.1, 6.31, 21.6], [-1.97, 2.22, 24.66], [0.02, 4.17, 24.51], [-0.9, 4.05, 28.31], [1.86, 6.14, 27.39], [1.79, 4.8, 47.03], [-0.28, 4.79, 47.03], [1.71, 2.78, 47.07], [-0.41, 7.0, 47.01], [1.85, 2.65, 45.1], [1.76, 4.83, 45.03], [-0.31, 6.91, 44.97], [-0.37, 4.86, 44.91], [-0.17, 6.78, 42.88], [1.9, 2.59, 42.8], [-0.22, 4.72, 42.87], [1.84, 4.76, 42.83], [-0.09, 4.59, 40.83], [-0.13, 6.73, 40.78], [1.97, 4.63, 40.78], [1.92, 2.57, 40.72], [2.1, 4.5, 38.72], [-0.04, 4.54, 38.67], [2.06, 2.44, 38.67], [-0.09, 6.69, 38.62], [2.19, 2.31, 36.62], [2.15, 4.45, 36.57], [0.05, 6.55, 36.57], [-0.0, 4.5, 36.51], [0.17, 6.42, 34.52], [2.21, 2.28, 34.49], [0.13, 4.37, 34.47], [2.19, 4.41, 34.43], [0.26, 4.23, 32.43], [0.14, 6.48, 32.35], [2.33, 4.27, 32.37], [-1.94, 6.41, 32.26], [2.37, 4.17, 30.36], [-2.0, 2.23, 30.44], [-4.03, 4.24, 30.05], [0.14, 6.43, 30.26], [-0.31, 2.7, 47.03], [-2.38, 2.69, 47.03], [-0.39, 0.68, 47.07], [-2.51, 4.9, 47.01], [-0.25, 0.55, 45.1], [-0.34, 2.73, 45.03], [-2.42, 4.81, 44.97], [-2.47, 2.76, 44.91], [-2.28, 4.67, 42.88], [-0.21, 0.49, 42.8], [-2.32, 2.61, 42.87], [-0.26, 2.66, 42.83], [-2.19, 2.49, 40.83], [-2.23, 4.63, 40.78], [-0.13, 2.53, 40.78], [-0.18, 0.47, 40.72], [0.0, 2.4, 38.72], [-2.14, 2.44, 38.67], [-0.04, 0.34, 38.67], [-2.19, 4.59, 38.62], [0.09, 0.21, 36.62], [0.05, 2.35, 36.57], [-2.06, 4.45, 36.57], [-2.1, 2.4, 36.51], [-1.93, 4.32, 34.52], [-4.09, 4.39, 34.48], [-1.97, 2.26, 34.47], [0.09, 2.31, 34.42], [-1.85, 2.13, 32.42], [-1.96, 4.36, 32.45], [0.2, 2.17, 32.34], [-4.03, 4.34, 32.28], [0.25, 2.09, 30.31], [0.39, 4.5, 30.51], [-1.9, 6.35, 30.13], [-1.9, 4.25, 29.96]], "largest_force_eV_per_A": 0.033}, "notes_on_the_results": {"warnings": ["The joined cell has next to no gap in r²SCAN, so the offsets depend on how the states there are filled."]}, "run_times": ["structure search with the learned potential PET-MAD and D3 (104 atoms): 140 s on 16 vCPUs (AMD EPYC).", "r²SCAN+rVV10 potentials and edges of a bulk crystal in our DFT code, 2 runs (2 to 4 atoms): 3 to 7 s each on 16 vCPUs (AMD EPYC).", "HSE06 band edges of a bulk crystal in our DFT code, 2 runs (2 to 4 atoms): 5 s each on 16 vCPUs (AMD EPYC).", "r²SCAN+rVV10 relaxation of a slab in our DFT code, 3 runs (32 to 104 atoms): 67 to 725 s each on 16 vCPUs (AMD EPYC).", "r²SCAN+rVV10 single point of a slab in our DFT code, 3 runs (32 to 104 atoms): 24 to 132 s each on 16 vCPUs (AMD EPYC, Intel Xeon)."]}